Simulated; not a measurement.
{"material": "Fm-3m CeO₂(110) on Cc Cu₂SiSe₃(010)", "family": "junctions of semiconductors and insulators", "design": {"substrate": "Cu2SiSe3", "film": "CeO2", "fit": 1}, "method": "One abrupt interface between two stoichiometric slabs in vacuum, at 0 K, with the film strained to the substrate. Indices are on the axes of each space group's standard setting. Each crystal was relaxed beforehand in r²SCAN+rVV10 in VASP. The learned potential PET-MAD ranked its faces and endings, and with D3 chose the arrangement, and but for magnetic metals and some other magnets set the film's thinning and inner displacements and each slab's far face, which DFT holds as they are. r²SCAN+rVV10 in our DFT code (PAW, 480 eV, dipole correction) relaxed up to 6 Å on each side of the interface, and the same atoms of each slab alone, for up to three pairs of endings. The values are those of the pair with the highest work of separation less the cost of its two cuts, which is the potential's less what the bare slabs gain in DFT. Band edges are those of the unstrained bulk crystals in HSE06, plus any spin–orbit shift from r²SCAN in VASP, lined up by the atoms' potentials in each slab's middle, and followed to the interface along any field there.", "check_against_measurements": {"summary": "The valence offsets were compared with published measurements on 103 pairs, whatever face was measured, and the conduction offsets on 40, many of them derived from measured gaps. They were 0.91 and 0.93 eV off (root mean square). Half of the valence offsets were within 0.38 eV, but 19 missed by over 1 eV, and the worst by 3.9 eV. Sorted afterwards, those with a face that is said to be made neutral by a partly filled plane, or with a warning of a field, did no better than predicting no change, and those with a gap of over 6 eV were about 1.2 eV off. The work and the dipole are unchecked. About a fifth of the library was added after this comparison: most of its magnets, ordered alloys and semimetals, every crystal of over 24 atoms, and those with Pr, Nd or a noble gas.", "properties": {"valence offset": {"bar": "missed, with a mean error in a change of 0.92 eV, against a bar of 0.35 and 1.76 for predicting no change", "least_change_taken_as_resolved": "0.95 eV"}, "conduction offset": {"bar": "missed, with a mean error in a change of 0.70 eV, against a bar of 0.35 and 1.42 for predicting no change", "least_change_taken_as_resolved": "0.95 eV"}}}, "known_limit": "Our DFT code often warns that a k-mesh, which is shifted off Γ, lacks the crystal's symmetry. For 107 bulk crystals with that warning, the HSE06 gaps were within 0.1 eV of VASP's. Its effect on the slabs is untested.", "warnings": ["Nothing tests how far the two crystals would react in time, or whether this interface could be grown. Other faces, endings or oxygen contents can give very different values."], "substrate": {"formula": "Cu2SiSe3", "space_group": "Cc", "lattice_lengths_A": [6.653, 11.686, 6.659], "face": "(010)", "cells_in_the_ending": 1, "outer_planes_before_relaxing": "CuSiSe₂, Cu₂Se₂ at 2.0 Å", "on_the_relaxed_bare_face": "each element's outermost atom lies at a depth of 0.0 Å for Se, 0.9 Å for Si and 1.0 Å for Cu", "hse06_gap_eV": 1.41, "r2scan_rvv10_gap_without_spin_orbit_coupling_eV": 0.71, "spin_orbit_coupling_included": true, "bare_ionisation_energy_eV": 5.52, "bare_electron_affinity_eV": 4.11}, "film": {"formula": "CeO2", "space_group": "Fm-3m", "lattice_lengths_A": [5.422, 5.422, 5.422], "face": "(110)", "cells_in_the_ending": 1, "outer_planes_before_relaxing": "CeO₂, CeO₂ at 1.9 Å", "on_the_relaxed_bare_face": "each element's outermost atom lies at a depth of 0.0 Å for O and 0.1 Å for Ce", "note": "The lattice lengths are the unstrained crystal's, and the bare levels the strained film's.", "hse06_gap_eV": 3.48, "r2scan_rvv10_gap_without_spin_orbit_coupling_eV": 2.23, "spin_orbit_coupling_included": true, "bare_ionisation_energy_eV": 6.09, "bare_electron_affinity_eV": 2.61}, "fit": "2 cells of CeO₂(110) on 1 of Cu₂SiSe₃(010), with [1-12] along [100], in 42.0 Å² and 108 atoms; the film is strained by +1.5% and −0.4% in the plane and −0.6% along its normal", "values": {"valence_offset_eV": -2.22, "conduction_offset_eV": -0.15, "work_of_separation_J_per_m2": 1.69, "shortest_distance_across_A": 1.62, "interface_dipole_eV": -1.64, "alignment": "staggered (type II), with the lower conduction edge in CeO₂ and the higher valence edge in Cu₂SiSe₃"}, "standard_errors": {}, "definitions": {"valence_offset_eV": "The film's valence edge less the substrate's.", "conduction_offset_eV": "The film's conduction edge less the substrate's.", "work_of_separation_J_per_m2": "The energy to part the interface into two relaxed slabs, with the film still strained.", "shortest_distance_across_A": "The shortest distance between an atom of the substrate and one of the film.", "interface_dipole_eV": "How far joining raises the film's levels against the substrate's, from where a common vacuum level puts them."}, "search": ["the learned potential PET-MAD, with D3's dispersion, relaxed 32 placings, and has a work of separation of 1.83 J/m² for this one", "Cu₂SiSe₃ ends, before relaxing and in one cell of its face, in CuSiSe₂, Cu₂Se₂ at 2.0 Å", "CeO₂ ends, before relaxing and in one cell of its face, in CeO₂, CeO₂ at 1.9 Å"], "other_endings": [], "bonding": "shortest distance across 1.62 Å (O–Si, the film's atom first); contacts within 1.17 times their covalent radii and 0.7 Å of both atoms' shortest: O–Si 2.4 per nm² at 1.62 Å, O–Cu 2.4 per nm² at 1.94 Å, Ce–Se 4.8 per nm² at 3.00–3.02 Å", "structure": {"cell_A": [[6.653, 0.0, 0.0], [2.108, 6.317, 0.0], [0.0, 0.0, 56.0]], "symbols": "Se Se Si Cu Se Cu Cu Se Cu Si Se Se Se Se Si Cu Se Cu Cu Se Cu Si Se Se Se Se Si Cu Se Cu Cu Se Cu Si Se Se Se Se Si Cu Se Cu Cu Se Cu Si Se Se Ce O O Ce O O Ce O O Ce O O Ce O O Ce O O Ce O O Ce O O Ce O O Ce O O Ce O O Ce O O Ce O O Ce O O Ce O O Ce O O Ce O O Ce O O Ce O O Ce O O", "substrate_atoms": 48, "positions_from_the_learned_potential_A": [[4.48, 5.41, 7.58], [6.72, 2.44, 7.73], [4.84, 3.4, 8.43], [0.56, 0.26, 8.58], [3.4, 2.3, 9.73], [5.36, 6.15, 9.68], [1.1, 3.07, 9.82], [7.73, 5.5, 9.95], [4.36, 3.16, 11.74], [2.21, 6.16, 11.76], [4.39, 5.55, 11.79], [6.66, 2.24, 11.84], [7.71, 5.4, 13.69], [3.35, 2.39, 13.76], [1.18, 3.01, 13.76], [5.43, 6.31, 13.78], [6.69, 2.36, 15.6], [2.16, 6.3, 15.63], [4.44, 3.14, 15.75], [4.42, 5.52, 15.78], [1.05, 3.16, 17.6], [5.56, 6.16, 17.62], [7.73, 5.54, 17.62], [3.33, 2.25, 17.69], [4.38, 5.4, 19.53], [6.68, 2.39, 19.6], [4.51, 3.01, 19.6], [2.11, 6.31, 19.63], [3.37, 2.36, 21.44], [5.49, 6.3, 21.47], [1.11, 3.14, 21.59], [7.75, 5.52, 21.63], [4.38, 3.16, 23.44], [2.23, 6.16, 23.46], [4.4, 5.54, 23.46], [6.65, 2.25, 23.53], [7.7, 5.41, 25.35], [3.33, 2.35, 25.38], [1.18, 3.01, 25.47], [5.38, 6.28, 25.52], [6.67, 2.35, 27.29], [2.24, 6.3, 27.27], [4.43, 3.14, 27.35], [4.44, 5.49, 27.52], [7.66, 3.04, 29.39], [3.48, 0.0, 29.35], [7.68, 5.46, 29.13], [3.29, 2.25, 29.2], [1.68, 3.51, 48.3], [3.86, 2.68, 48.42], [6.16, 4.35, 48.42], [0.63, 0.35, 46.69], [7.24, 2.73, 46.57], [2.77, 4.3, 46.57], [1.68, 3.52, 44.62], [3.91, 2.72, 44.67], [1.73, 1.15, 44.67], [5.01, 3.51, 42.77], [7.24, 2.72, 42.78], [2.78, 4.31, 42.77], [1.68, 3.51, 40.87], [8.29, 5.88, 40.87], [1.72, 1.15, 40.87], [0.63, 0.36, 38.96], [7.24, 2.72, 38.96], [2.78, 4.31, 38.96], [1.68, 3.51, 37.06], [3.91, 2.72, 37.06], [6.11, 4.31, 37.06], [0.63, 0.35, 35.19], [7.24, 2.72, 35.09], [2.79, 4.31, 35.15], [1.68, 3.51, 33.19], [3.88, 2.67, 33.31], [1.72, 1.05, 33.13], [0.5, 0.34, 31.44], [7.16, 2.68, 31.23], [2.9, 4.4, 31.59], [3.95, 0.36, 48.3], [8.24, 5.84, 48.42], [1.78, 1.19, 48.42], [5.01, 3.51, 46.69], [4.97, 5.88, 46.57], [5.05, 1.14, 46.57], [3.95, 0.36, 44.62], [8.29, 5.88, 44.67], [6.11, 4.31, 44.67], [0.63, 0.36, 42.77], [4.97, 5.88, 42.78], [5.05, 1.15, 42.77], [3.95, 0.36, 40.87], [3.91, 2.72, 40.87], [6.11, 4.31, 40.87], [5.01, 3.51, 38.96], [4.97, 5.88, 38.96], [5.05, 1.15, 38.96], [3.95, 0.36, 37.06], [8.29, 5.88, 37.06], [1.72, 1.15, 37.06], [5.0, 3.52, 35.19], [4.97, 5.89, 35.16], [5.05, 1.15, 35.17], [3.98, 0.37, 33.29], [8.23, 5.87, 33.31], [6.01, 4.33, 33.15], [4.95, 3.4, 31.44], [4.94, 5.83, 30.74], [5.07, 1.15, 31.54]], "relaxed_positions_A": [[4.48, 5.41, 7.58], [6.72, 2.44, 7.73], [4.84, 3.4, 8.43], [0.56, 0.26, 8.58], [3.4, 2.3, 9.73], [5.36, 6.15, 9.68], [1.1, 3.07, 9.82], [7.73, 5.5, 9.95], [4.36, 3.16, 11.74], [2.21, 6.16, 11.76], [4.39, 5.55, 11.79], [6.66, 2.24, 11.84], [7.71, 5.4, 13.69], [3.35, 2.39, 13.76], [1.18, 3.01, 13.76], [5.43, 6.31, 13.78], [6.69, 2.36, 15.6], [2.16, 6.3, 15.63], [4.44, 3.14, 15.75], [4.42, 5.52, 15.78], [1.05, 3.16, 17.6], [5.56, 6.16, 17.62], [7.73, 5.54, 17.62], [3.33, 2.25, 17.69], [4.38, 5.4, 19.53], [6.68, 2.39, 19.6], [4.51, 3.01, 19.6], [2.11, 6.31, 19.63], [3.37, 2.36, 21.44], [5.49, 6.3, 21.47], [1.11, 3.14, 21.59], [7.75, 5.52, 21.63], [4.38, 3.16, 23.44], [2.23, 6.16, 23.46], [4.4, 5.54, 23.46], [6.65, 2.25, 23.53], [7.7, 5.4, 25.36], [3.34, 2.36, 25.39], [1.18, 3.0, 25.46], [5.41, 6.29, 25.5], [6.67, 2.34, 27.3], [2.23, 6.29, 27.27], [4.44, 3.16, 27.34], [4.46, 5.51, 27.51], [7.64, 3.03, 29.39], [3.5, 0.02, 29.36], [7.7, 5.46, 29.15], [3.3, 2.28, 29.21], [1.68, 3.51, 48.32], [3.85, 2.68, 48.43], [6.16, 4.34, 48.44], [0.62, 0.35, 46.7], [7.24, 2.72, 46.59], [2.77, 4.29, 46.59], [1.68, 3.51, 44.64], [3.91, 2.71, 44.69], [1.73, 1.14, 44.68], [5.0, 3.51, 42.79], [7.23, 2.72, 42.79], [2.78, 4.3, 42.79], [1.68, 3.51, 40.89], [8.29, 5.87, 40.89], [1.72, 1.14, 40.89], [0.62, 0.35, 38.98], [7.23, 2.72, 38.98], [2.78, 4.3, 38.98], [1.68, 3.51, 37.07], [3.91, 2.72, 37.07], [6.1, 4.3, 37.07], [0.62, 0.34, 35.19], [7.23, 2.71, 35.11], [2.78, 4.3, 35.17], [1.68, 3.51, 33.21], [3.87, 2.67, 33.32], [1.72, 1.05, 33.15], [0.5, 0.34, 31.45], [7.17, 2.68, 31.24], [2.93, 4.41, 31.62], [3.95, 0.35, 48.32], [8.23, 5.83, 48.43], [1.78, 1.18, 48.44], [5.0, 3.5, 46.7], [4.97, 5.88, 46.59], [5.04, 1.13, 46.59], [3.95, 0.35, 44.64], [8.29, 5.87, 44.69], [6.11, 4.3, 44.68], [0.62, 0.35, 42.79], [4.96, 5.87, 42.79], [5.05, 1.14, 42.79], [3.95, 0.35, 40.89], [3.91, 2.72, 40.89], [6.1, 4.3, 40.89], [5.0, 3.51, 38.98], [4.96, 5.87, 38.98], [5.05, 1.14, 38.98], [3.95, 0.35, 37.07], [8.29, 5.87, 37.07], [1.72, 1.14, 37.07], [4.99, 3.51, 35.19], [4.96, 5.88, 35.17], [5.05, 1.14, 35.18], [3.96, 0.36, 33.3], [8.23, 5.85, 33.33], [6.02, 4.32, 33.16], [4.95, 3.39, 31.45], [4.95, 5.84, 30.75], [5.08, 1.15, 31.55]], "largest_force_eV_per_A": 0.025}, "run_times": ["structure search with the learned potential PET-MAD and D3 (108 atoms): 288 s on 16 vCPUs (AMD EPYC).", "r²SCAN+rVV10 potentials and edges of a bulk crystal in our DFT code (12 atoms): 14 s on 16 vCPUs (AMD EPYC).", "HSE06 band edges of a bulk crystal in our DFT code (12 atoms): 31 s on 16 vCPUs (AMD EPYC).", "r²SCAN+rVV10 potentials and edges of a bulk crystal in our DFT code (3 atoms): 14 s on 16 vCPUs (AMD EPYC).", "HSE06 band edges of a bulk crystal in our DFT code (3 atoms): 74 s on 16 vCPUs (AMD EPYC).", "r²SCAN+rVV10 relaxation of a slab in our DFT code, 2 runs (60 to 108 atoms): 1,089 to 13,591 s each on 16 vCPUs (Intel Xeon).", "r²SCAN+rVV10 single point of a slab in our DFT code, 2 runs (60 to 108 atoms): 384 to 4,097 s each on 16 vCPUs (Intel Xeon).", "r²SCAN+rVV10 relaxation of a slab in our DFT code (48 atoms): 121 s on 16 vCPUs (Intel Xeon).", "r²SCAN+rVV10 single point of a slab in our DFT code (48 atoms): 134 s on 16 vCPUs (Intel Xeon)."]}